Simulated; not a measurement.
{"material": "amorphous Si₅₃Al₃₈Ti₉ oxynitride with 32% N", "family": "silicate, aluminate and oxynitride glasses", "design": {"Al": 38, "Mg": 0, "Sr": 0, "La": 0, "Y": 0, "Sc": 0, "Ta": 0, "Ti": 9, "nitrogen": 32}, "nominal_atomic_percent": {"Si": 20.7, "Al": 14.84, "Ti": 3.52, "O": 41.44, "N": 19.5}, "method": "One small cell of this glass, which a learned potential quenched from the melt. r²SCAN in the DFT code relaxed the atoms without spin, in a cell whose volume the potential had set, and HSE06 was run on the result. A gap lies between a cell's highest filled and lowest empty levels at Γ, so tail and defect states count. The formation energy is from the elements' crystals and O₂ and N₂ molecules, with no correction. The quench is many orders of magnitude faster than any real melt's, and the glass has no hydrogen or pores, so a deposited film may be denser or lighter. This composition may crystallise, unmix or lose nitrogen when it is really melted.", "check_against_measurements": "None of these values has been checked against measurements.", "atoms_in_the_cell": {"Al": 12, "N": 16, "O": 34, "Si": 17, "Ti": 3}, "shows_crystalline_order": false, "formation_energy_ev_per_atom": -2.343, "r2scan_gap_ev": 2.095, "hse06_gap_ev": 3.202, "relaxation": {"converged": true, "steps": 15, "energy_change_ev": -0.196, "largest_force_left_ev_per_angstrom": 0.025}, "structure_from_the_learned_potential": {"cubic_cell_side_angstrom": 10.059, "positions_angstrom": {"Al": [[0.544, 5.642, 8.412], [3.985, 0.825, 3.479], [3.623, 8.744, 5.754], [6.489, 8.48, 9.529], [9.89, 3.841, 1.534], [6.393, 5.866, 1.85], [2.662, 9.961, 8.584], [2.481, 7.21, 9.854], [8.104, 0.644, 7.887], [0.932, 7.981, 7.01], [3.868, 6.41, 4.513], [1.062, 5.082, 5.231]], "N": [[9.994, 2.819, 3.033], [5.46, 2.24, 7.665], [7.799, 6.628, 2.726], [5.141, 3.14, 4.968], [4.614, 7.24, 6.005], [0.325, 8.173, 2.517], [5.236, 6.866, 3.185], [3.204, 3.193, 9.07], [0.293, 6.197, 4.018], [8.718, 5.159, 8.46], [9.161, 9.201, 7.473], [2.845, 4.926, 4.616], [2.742, 2.176, 3.859], [2.982, 3.05, 6.622], [0.725, 7.459, 8.846], [8.101, 7.656, 9.677]], "O": [[5.145, 1.75, 2.579], [5.86, 2.364, 0.239], [0.134, 3.605, 5.549], [9.629, 9.748, 0.022], [6.703, 5.455, 4.865], [1.547, 0.851, 1.999], [3.719, 7.166, 8.61], [5.604, 8.218, 0.909], [4.272, 0.324, 9.073], [0.384, 8.533, 5.336], [3.239, 7.118, 1.407], [2.01, 5.415, 9.806], [7.19, 0.508, 6.316], [1.675, 3.399, 1.374], [9.37, 0.996, 4.98], [0.655, 3.716, 8.25], [9.808, 5.547, 1.394], [6.777, 0.17, 9.038], [7.452, 8.187, 4.907], [2.258, 9.065, 10.056], [2.436, 9.036, 7.043], [8.485, 2.297, 7.898], [4.147, 4.101, 1.299], [1.535, 1.197, 8.252], [9.082, 3.113, 0.225], [1.056, 6.134, 6.724], [3.967, 9.351, 2.711], [6.591, 5.413, 0.204], [6.256, 7.062, 8.25], [4.887, 4.96, 7.603], [4.409, 0.258, 5.233], [6.296, 4.086, 2.576], [7.72, 2.967, 4.609], [2.616, 7.832, 4.434]], "Si": [[9.481, 6.58, 2.592], [4.779, 6.606, 7.551], [5.339, 3.003, 1.634], [5.52, 1.314, 9.096], [9.062, 3.507, 8.74], [9.352, 2.609, 4.589], [2.8, 4.109, 0.362], [1.945, 2.704, 7.951], [4.263, 3.484, 7.73], [6.825, 6.933, 4.082], [3.364, 3.368, 4.945], [7.532, 6.146, 9.16], [9.415, 8.457, 9.061], [4.446, 7.99, 2.028], [1.003, 7.726, 4.038], [6.474, 3.946, 4.294], [1.515, 2.298, 2.73]], "Ti": [[0.902, 9.44, 1.214], [5.694, 1.538, 5.939], [8.693, 9.438, 5.598]]}}, "structure_relaxed_by_dft": {"cubic_cell_side_angstrom": 10.059, "positions_angstrom": {"Al": [[0.563, 5.612, 8.38], [3.965, 0.853, 3.421], [3.67, 8.775, 5.739], [6.488, 8.455, 9.519], [9.854, 3.853, 1.528], [6.426, 6.285, 1.682], [2.65, 9.936, 8.634], [2.48, 7.186, 9.883], [7.986, 0.696, 7.858], [1.144, 7.842, 6.977], [3.884, 6.39, 4.548], [1.064, 5.041, 5.199]], "N": [[9.982, 2.836, 3.037], [5.406, 2.193, 7.664], [7.816, 6.752, 2.738], [5.135, 3.15, 4.955], [4.58, 7.236, 6.049], [0.359, 8.185, 2.531], [5.235, 6.914, 3.241], [3.182, 3.187, 9.057], [0.294, 6.199, 4.031], [8.754, 5.159, 8.439], [9.039, 9.287, 7.518], [2.853, 4.916, 4.598], [2.72, 2.174, 3.857], [2.982, 3.018, 6.607], [0.71, 7.463, 8.751], [8.117, 7.65, 9.689]], "O": [[5.097, 1.78, 2.508], [5.866, 2.42, 0.21], [0.142, 3.565, 5.543], [9.66, 9.715, 0.033], [6.711, 5.444, 4.84], [1.566, 0.896, 1.968], [3.758, 7.168, 8.68], [5.669, 7.973, 0.948], [4.234, 0.319, 9.204], [0.392, 8.475, 5.429], [3.226, 7.086, 1.445], [1.996, 5.415, 9.798], [7.122, 0.513, 6.278], [1.656, 3.424, 1.37], [9.351, 0.976, 4.974], [0.653, 3.677, 8.244], [9.776, 5.562, 1.411], [6.713, 0.163, 9.058], [7.492, 8.128, 5.02], [2.227, 9.006, 0.03], [2.521, 9.023, 7.069], [8.394, 2.339, 7.887], [4.135, 4.128, 1.28], [1.542, 1.167, 8.26], [9.083, 3.093, 0.211], [1.183, 6.039, 6.716], [3.973, 9.386, 2.613], [6.667, 5.419, 0.206], [6.271, 7.041, 8.252], [4.865, 4.95, 7.6], [4.422, 0.265, 5.162], [6.325, 4.073, 2.564], [7.706, 2.956, 4.627], [2.627, 7.857, 4.455]], "Si": [[9.494, 6.611, 2.6], [4.779, 6.593, 7.581], [5.353, 3.07, 1.624], [5.466, 1.326, 9.141], [9.06, 3.505, 8.728], [9.334, 2.583, 4.593], [2.791, 4.102, 0.357], [1.943, 2.669, 7.938], [4.237, 3.478, 7.721], [6.846, 6.94, 4.11], [3.357, 3.362, 4.932], [7.574, 6.137, 9.132], [9.414, 8.468, 9.021], [4.413, 7.96, 2.07], [1.006, 7.726, 4.064], [6.478, 3.948, 4.242], [1.505, 2.33, 2.721]], "Ti": [[0.902, 9.476, 1.246], [5.675, 1.569, 5.912], [8.705, 9.418, 5.661]]}}, "run_times": ["a learned potential's quench at 7 K/ps in LAMMPS, 4 melts to a run, 4 runs (402 atoms): 6,237 to 6,321 s each on 4 vCPUs (AMD EPYC).", "a learned potential's quench of 6 small cells in LAMMPS (82 atoms): 353 s on 4 vCPUs (AMD EPYC).", "r²SCAN relaxation, 6 runs (82 atoms): 36 to 46 s each on 16 vCPUs (AMD EPYC, Intel Xeon).", "r²SCAN single point, 6 runs (82 atoms): 7 to 11 s each on 16 vCPUs (AMD EPYC).", "HSE06 single point, 6 runs (82 atoms): 12 to 40 s each on 16 vCPUs (AMD EPYC)."]}